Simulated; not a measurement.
{"formula": "In2SiSe3", "space_group": "P-1", "property": "band gap", "method": {"name": "HSE06, without phonons or spin–orbit coupling, but for the values that name the coupling", "program": "dft"}, "notes": ["HSE06's band edges were sought on its k-mesh, at points where the ground state's bands lie at or near their edges, and where its own levels pointed to a narrower gap. So a place that symmetry doesn't fix is usually taken from those bands, and is only rough.", "Coordinates of k are in the reciprocal axes of the conventional cell."], "structure": {"cell": {"a": 6.634, "b": 6.915, "c": 8.846, "alpha": 108.19, "beta": 94, "gamma": 117.41}, "sites": [["In", "2i", 0.0969, 0.3613, 0.1745], ["In", "2i", 0.3777, 0.263, 0.5645], ["Si", "2i", 0.4561, 0.0332, 0.1708], ["Se", "2i", 0.1023, 0.9493, 0.2184], ["Se", "2i", 0.2632, 0.8162, 0.6001], ["Se", "2i", 0.4302, 0.711, 0.966]], "relaxed_in": "r²SCAN+rVV10", "starting_structure": "a guess, made by putting other elements into another crystal's structure, and relaxing or resizing it with learned potentials"}, "values": {"band_gap_eV": 0.88, "gap_type": "indirect", "valence_top_at": "zone-boundary point k = (0.5, −0.5, 0)", "conduction_bottom_at": "near k = (0.35, −0.58, 0.25)", "least_direct_gap_eV": 0.95, "least_direct_gap_at": "near k = (0.4, −0.55, 0.17)", "band_gap_with_spin_orbit_eV": 0.87}, "ground_state": {"method": "r²SCAN+rVV10", "program": "dft", "energy_above_hull_meV_per_atom": 149, "band_gap_eV": 0.68, "magnetic_order": "none"}, "notes_on_the_results": {"notes": ["At their nearest, the two edges' k-points lie 0.24 Å⁻¹ apart.", "The gap with spin–orbit coupling is HSE06's, less the 0.01 eV that the coupling takes from the gap in r²SCAN on this structure."], "on_the_method": {"known_error": "In our tests on 27 semiconductors to which it gave under 1 eV, HSE06 missed the measured gap by 0.2 eV on average."}}, "run_times": {"this_property": ["HSE06 single point with band energies (12 atoms, 48 k-points, bands at 5 k-points): 30 s on 32 vCPUs (AMD EPYC).", "r²SCAN single point (12 atoms, 32 k-points): 14 s on 4 vCPUs (AMD EPYC).", "r²SCAN single point (12 atoms, 140 k-points): 13 s on 16 vCPUs (AMD EPYC).", "r²SCAN single point with band energies, 4 runs (12 atoms, 80 k-points): from 11 s (bands at 45 k-points) to 21 s (bands at 198 k-points) on 16 vCPUs (AMD EPYC), summing to 55 s.", "r²SCAN+SOC single point with band energies (12 atoms, 48 k-points, with a search for the band edges over many further k-points): 37 s on 16 vCPUs (AMD EPYC).", "Together these used 45 vCPU-minutes.", "Of these, the runs added for a study of the band edges with spin–orbit coupling (methods run: r²SCAN, r²SCAN+SOC) used 29 vCPU-minutes.", "A calculation may also rest on runs that weren't added for it."]}}